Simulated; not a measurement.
{"formula": "Fr2Li2SiO4", "space_group": "P-1", "property": "orbital make-up of the electronic states", "method": {"name": "r²SCAN, with Löwdin's projections of the states", "program": "our DFT code", "known_error": "In our tests on 61 crystals, our DFT code and VASP agreed within 0.05 eV on a centre and 1 point on a share nine times in ten, but another choice of orbitals often changes a share by 10 to 60% of itself, and typically moves a centre by 0.1 eV, or by 0.3 for an early metal's d and 0.7 for a metal's p."}, "notes": ["Our DFT code projects the states on free atoms' orbitals, made orthogonal by Löwdin's method, and our own script averages over energy, so counts and shares are approximate.", "A shell's centre is the mean energy of the middle 80% of its filled states, over all its element's atoms, and its marks are the means around their 10% and 90% points. Its count includes its share of the bonds, so a formally empty shell has one too.", "What a shell has below the lowest energy that is counted, as in the 2s bands of N, O and F, is left out, so its count can be short.", "Energies are from the valence-band top, and states are counted down to −12 eV. A shell may have gaps between its marks, so its centre is a mean and needn't be a level. Weight in a distant band can pull a mark far out, and the centre too.", "The shares of the highest filled and the lowest empty state are means over any states that are degenerate with them. Those within 0.3 eV can differ, since a flatter band nearby can outweigh that state.", "The values leave out spin–orbit coupling.", "The remaining notes are on the crystal's structure and ground state.", "Nearly all the compounds of Fr from which the hull is built are copies of like elements' compounds, so a missing competing phase is likelier than usual.", "The gap in r²SCAN is typically 20 to 30% too narrow, by our tests."], "caution": "Some of these results are doubtful; see the notes after them.", "values": {"filled_shells": {"Si 3p": {"electrons_per_atom": 0.9, "centre_eV": -3.27, "lower_mark_eV": -5.0, "upper_mark_eV": -2.0}, "O 2p": {"electrons_per_atom": 5.3, "centre_eV": -1.77, "lower_mark_eV": -4.2, "upper_mark_eV": -0.3}}, "shares_within_0.3_eV_of_the_valence_band_top_percent": {"O 2p": 96, "the rest": 4}, "shares_within_0.3_eV_of_the_conduction_band_bottom_percent": {"O 2p": 3, "the rest": 97}, "shares_of_the_highest_filled_state_percent": {"O 2p": 96, "the rest": 4}, "shares_of_the_lowest_empty_state_percent": {"O 2p": 1, "the rest": 98}}, "structure": {"cell": {"a": 5.597, "b": 5.826, "c": 9.632, "alpha": 83.44, "beta": 77.12, "gamma": 87.32}, "sites": [["Fr", "2i", 0.014, 0.1548, 0.2932], ["Fr", "2i", 0.2804, 0.7357, 0.02], ["Li", "2i", 0.1983, 0.5885, 0.4231], ["Li", "2i", 0.4362, 0.1884, 0.4405], ["Si", "2i", 0.3627, 0.3144, 0.6952], ["O", "2i", 0.152, 0.358, 0.5959], ["O", "2i", 0.2447, 0.2012, 0.8565], ["O", "2i", 0.4244, 0.8582, 0.3941], ["O", "2i", 0.4929, 0.4474, 0.301]], "relaxed_in": "r²SCAN", "starting_structure": "a guess, made by putting other elements into another crystal's structure, with its cell estimated from like compounds, by learned potentials and a fit to DFT's volumes"}, "ground_state": {"method": "r²SCAN", "program": "our DFT code", "energy_above_hull_meV_per_atom": 0, "magnetic_order": "none"}, "notes_on_the_results": {"notes": ["The rest of the states lies in shells that aren't named, such as most elements' outer s, or in no orbital, as between the atoms. At the conduction-band bottom it is so large that the named shells are a poor description. Most metals' empty p shells aren't projected on, so their neighbours' counts and shares take in part of that weight."]}, "run_times": {"this_property": ["Our DFT code, r²SCAN single point with density of states (18 atoms, 75 k-points, 600-point k-mesh for the density of states): 90 s on 16 vCPUs (Intel Xeon)."]}}